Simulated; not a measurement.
{"formula": "Ni6Ga2H", "space_group": "Fm-3m", "property": "orbital make-up of the electronic states", "method": {"name": "r²SCAN, with Löwdin's projections of the states", "program": "our DFT code", "known_error": "In our tests on 61 crystals, our DFT code and VASP agreed within 0.05 eV on a centre and 1 point on a share nine times in ten, but another choice of orbitals often changes a share by 10 to 60% of itself, and typically moves a centre by 0.1 eV, or by 0.3 for an early metal's d and 0.7 for a metal's p."}, "notes": ["Our DFT code projects the states on free atoms' orbitals, made orthogonal by Löwdin's method, and our own script averages over energy, so counts and shares are approximate.", "A shell's centre is the mean energy of the middle 80% of its filled states, over all its element's atoms, and its marks are the means around their 10% and 90% points. Its count includes its share of the bonds, so a formally empty shell has one too.", "Energies are from the Fermi level, and states are counted down to −12 eV, or −17 for Ga 4s and Ga 4p. A shell may have gaps between its marks, so its centre is a mean and needn't be a level. Weight in a distant band can pull a mark far out, and the centre too.", "Densities of states are of both spins, and are converged to about 5%, except beside narrow peaks and in dips. Those at the Fermi level are averaged over about 0.1 eV, so beside a steep edge they take in its tail.", "The rest of the states lies in shells that aren't named, such as most elements' outer s, or in no orbital, as between the atoms. Most metals' empty p shells aren't projected on, so their neighbours' counts and shares take in part of that weight."], "caution": "The crystal's structure or ground state is in some doubt; see the notes after the results.", "values": {"filled_shells": {"Ni 3d": {"electrons_per_atom": 8.9, "centre_eV": -1.93, "lower_mark_eV": -3.8, "upper_mark_eV": -0.6}, "Ga 4s": {"electrons_per_atom": 1.3, "centre_eV": -7.38, "lower_mark_eV": -9.8, "upper_mark_eV": -2.2}, "Ga 4p": {"electrons_per_atom": 2.5, "centre_eV": -4.24, "lower_mark_eV": -7.8, "upper_mark_eV": -2.0}, "H 1s": {"electrons_per_atom": 1.3, "centre_eV": -8.09, "lower_mark_eV": -10.4, "upper_mark_eV": -3.2}}, "states_at_the_fermi_level_per_eV_per_atom": 0.66, "mean_states_per_eV_per_atom_in_ranges_from_the_fermi_level": {"−1.5 to 0 eV": 1.84, "−0.3 to 0 eV": 0.63, "0 to 0.3 eV": 0.47, "0 to 1.5 eV": 0.36}, "shares_at_the_fermi_level_percent": {"Ni 3d": 90, "Ga 4p": 4, "Ga 4s": 3, "the rest": 3}, "states_at_the_fermi_level_per_eV_per_atom_of_its_element": {"Ni 3d": 0.89, "Ga 4s": 0.079, "Ga 4p": 0.13, "H 1s": 0.011}}, "structure": {"cell": {"a": 7.123}, "sites": [["Ni", "24e", 0.2531, 0, 0], ["Ga", "8c", 0.25, 0.25, 0.25], ["H", "4a", 0, 0, 0]], "relaxed_in": "r²SCAN", "starting_structure": "a guess, made by putting other elements into another crystal's structure, and relaxing or resizing it with learned potentials"}, "ground_state": {"method": "r²SCAN", "program": "our DFT code", "energy_above_hull_meV_per_atom": 0, "magnetic_order": "ferromagnetic"}, "notes_on_the_results": {"notes": ["Within 1.5 eV of the Fermi level the density of states, per eV and atom and averaged over about 0.1 eV, is highest (2.94) at −0.95 eV. It stays above half of that from −1.58 to −0.68 eV, which reaches beyond those 1.5 eV. Within 1.5 eV of the Fermi level it is lowest (0.15) at +0.40 eV.", "The remaining notes are on the crystal's structure and ground state.", "Learned potentials relaxed some other structures of this formula and put them higher, and DFT didn't calculate them, so one may still be lower.", "DFT often gives a metal weak moments that the real one lacks, so this one's may not be real."]}, "run_times": {"this_property": ["Our DFT code, r²SCAN single point with density of states (9 atoms, 9×9×9 k-mesh, 16×16×16 k-mesh for the density of states, spin-polarised): 32 s on 16 vCPUs (Intel Xeon)."]}}